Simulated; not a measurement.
{"series": "Adsorption of EtSH on anatase TiO₂(001)", "what_changes": "how the surface is ended", "about": "These values are gathered from the members' own records, and the series may have further members that aren't given here. A pair of members is compared in the methods that have both. The methods disagree on it if two put it in opposite orders, each by more than any stated margin, and it's otherwise too close to tell if one is within that margin. Signs are counted likewise. A percentage is null where the mean size is within the margin. Agreement between methods doesn't show that they're right.", "quantities": [{"quantity": "adsorption energy, in eV", "methods_and_checks": ["Plane-wave PAW DFT, with one adsorbate in a periodic slab's cell. A learned potential proposed the poses, r²SCAN+rVV10 relaxed the best, and the other functionals took its lowest structure, which they relaxed again on metals and left as it was elsewhere, so another form may be lower in them. Each value is for the lowest structure found in which the adsorbate stays whole, counted from the clean slab and the free adsorbate, and is negative for binding. A member that reacted in every start, or in effect in its lowest structure, is missing. Reactions weren't searched for and no barrier was calculated, so a member with no remark on a lower product may be only metastable too. Members can also differ in their cell, as each one's coverage shows, and unlike surfaces in their slab's thickness and in how fully they're ended."], "members": [{"member": "bare anatase TiO₂(001)", "note": "0.8 per nm²; S bonded to the surface's Ti at 2.58 Å, with 1 Ti–O bond of the slab opened; counted from a metastable form of the clean slab; the search also met a lower product of a reaction, at -1.83 eV in r²SCAN+rVV10; its class is unchecked against measurements", "r²SCAN+rVV10": -1.12, "rev-vdW-DF2": -0.98, "RPBE-D3": -1.03, "HSE06-D3": -1.34, "ωB97M-V": -1.13}, {"member": "fluorinated anatase TiO₂(001), with 4.7 terminal F per nm²", "note": "0.8 per nm²; S bonded to the surface's Ti at 2.60 Å; its class is unchecked against measurements", "r²SCAN+rVV10": -0.97, "rev-vdW-DF2": -0.76, "RPBE-D3": -0.67, "HSE06-D3": -0.85, "ωB97M-V": -0.89}, {"member": "hydroxylated anatase TiO₂(001), with 4.7 terminal OH per nm²", "note": "0.8 per nm²; S bonded to the surface's Ti at 2.73 Å; its class is unchecked against measurements", "r²SCAN+rVV10": -0.68, "rev-vdW-DF2": -0.56, "RPBE-D3": -0.56, "HSE06-D3": -0.75, "ωB97M-V": -0.64}], "agreement": {"margin": 0.05, "all methods": {"on_each_member's_sign": {"agree": 3, "disagree": 0}, "on_each_pair's_order": {"agree": 3, "disagree": 0}}, "rev-vdW-DF2 against r²SCAN+rVV10": {"on_each_member's_sign": {"agree": 3, "disagree": 0}, "on_each_pair's_order": {"agree": 3, "disagree": 0}, "mean_difference": 0.157, "mean_absolute_difference_as_percent_of_the_mean_size": 17.0, "mean_absolute_difference_in_changes_between_members_as_percent_of_their_mean_size": 20.5}, "RPBE-D3 against r²SCAN+rVV10": {"on_each_member's_sign": {"agree": 3, "disagree": 0}, "on_each_pair's_order": {"agree": 3, "disagree": 0}, "mean_difference": 0.17, "mean_absolute_difference_as_percent_of_the_mean_size": 18.4, "mean_absolute_difference_in_changes_between_members_as_percent_of_their_mean_size": 47.7}, "HSE06-D3 against r²SCAN+rVV10": {"on_each_member's_sign": {"agree": 3, "disagree": 0}, "on_each_pair's_order": {"agree": 3, "disagree": 0}, "mean_difference": -0.0567, "mean_absolute_difference_as_percent_of_the_mean_size": 14.8, "mean_absolute_difference_in_changes_between_members_as_percent_of_their_mean_size": 77.3}, "ωB97M-V against r²SCAN+rVV10": {"on_each_member's_sign": {"agree": 3, "disagree": 0}, "on_each_pair's_order": {"agree": 3, "disagree": 0}, "mean_difference": 0.0367, "mean_absolute_difference_as_percent_of_the_mean_size": 4.7, "mean_absolute_difference_in_changes_between_members_as_percent_of_their_mean_size": 20.5}}}]}